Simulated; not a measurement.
{"series": "Selective deposition: Ru(EtCp)₂ [bis(ethylcyclopentadienyl)ruthenium] on a layer of SiMe₂(nBu)(NMe₂) [butyl(dimethylamino)dimethylsilane] on each surface", "what_changes": "the surface", "about": "These values are gathered from the members' own records, and the series may have further members that aren't given here. A pair of members is compared in the methods that have both. The methods disagree on it if two put it in opposite orders, each by more than any stated margin, and it's otherwise too close to tell if one is within that margin. Signs are counted likewise. A percentage is null where the mean size is within the margin. Agreement between methods doesn't show that they're right.", "quantities": [{"quantity": "the whole precursor's adsorption energy on the full layer, in eV", "methods_and_checks": ["Plane-wave PAW DFT on slabs in the DFT code. Learned potentials proposed the structures, r²SCAN+rVV10 converged them, and any other method is a single point on those. Energies have no zero-point terms. Each member has the fastest of its searched reactions, by transition-state theory at 250 °C and 10 Pa, so the sort can change along the series. A product can fall back until its by-product leaves, or until a further step uses it up, which is assumed to take a second. An H atom that splits off an arriving molecule on a metal is assumed not to return. The layer is one packing in a small periodic cell, on an ideal slab, and a missing molecule repeats in every cell. A real layer has a range of gaps, and boundaries and dirt, and can spread aside to make room. A co-reactant can also change it, as by hydrolysing a silane's remaining ligands. So these numbers don't say whether a real film grows. No barrier in a layer has been checked against a measurement. Forty cases on layers were searched again, from another seed and with twice the effort. In r²SCAN+rVV10, 76 bound states moved by 0.06 eV on average (5% of the binding), and three were lower by 0.2 to 0.9 eV. 126 reactions' tops moved by 0.15 eV (13% of their mean distance from the gas's level): 12 were lower by 0.2 to 1.3 eV, and 14 higher by 0.2 to 1.0. So the fastest rate at 250 °C moved over a hundredfold on 17 of 75 faces. Both searches share their potentials and their rules for sites, and can miss the same path. These are calculated steps on ideal slabs, and no forecast of whether or where a film grows, even where the methods agree. A rule that we built on such steps called 22 of 50 published cases of selective deposition rightly (44%), where always saying “no selectivity” gets 25."], "members": [{"member": "amorphous SiO₂ with 4.1 OH per nm²", "r²SCAN+rVV10": -0.73, "rev-vdW-DF2": -0.68, "optB88-vdW": -0.98, "HSE06-D3(BJ)": -0.78, "ωB97M-V": -0.86}, {"member": "methylated amorphous SiO₂ (a model of SiOCH), with 2.8 Si–CH₃ and 1.4 OH per nm²", "r²SCAN+rVV10": -0.7, "rev-vdW-DF2": -0.64, "optB88-vdW": -0.9, "HSE06-D3(BJ)": -0.78, "ωB97M-V": -0.79}]}, {"quantity": "the energy of the fastest reaction's top on the full layer, from the reactants, in eV"}, {"quantity": "the whole precursor's adsorption energy on the layer with one molecule missing, in eV", "methods_and_checks": ["Plane-wave PAW DFT on slabs in the DFT code. Learned potentials proposed the structures, r²SCAN+rVV10 converged them, and any other method is a single point on those. Energies have no zero-point terms. Each member has the fastest of its searched reactions, by transition-state theory at 250 °C and 10 Pa, so the sort can change along the series. A product can fall back until its by-product leaves, or until a further step uses it up, which is assumed to take a second. An H atom that splits off an arriving molecule on a metal is assumed not to return. The layer is one packing in a small periodic cell, on an ideal slab, and a missing molecule repeats in every cell. A real layer has a range of gaps, and boundaries and dirt, and can spread aside to make room. A co-reactant can also change it, as by hydrolysing a silane's remaining ligands. So these numbers don't say whether a real film grows. No barrier in a layer has been checked against a measurement. Forty cases on layers were searched again, from another seed and with twice the effort. In r²SCAN+rVV10, 76 bound states moved by 0.06 eV on average (5% of the binding), and three were lower by 0.2 to 0.9 eV. 126 reactions' tops moved by 0.15 eV (13% of their mean distance from the gas's level): 12 were lower by 0.2 to 1.3 eV, and 14 higher by 0.2 to 1.0. So the fastest rate at 250 °C moved over a hundredfold on 17 of 75 faces. Both searches share their potentials and their rules for sites, and can miss the same path. These are calculated steps on ideal slabs, and no forecast of whether or where a film grows, even where the methods agree. A rule that we built on such steps called 22 of 50 published cases of selective deposition rightly (44%), where always saying “no selectivity” gets 25."], "members": [{"member": "amorphous SiO₂ with 4.1 OH per nm²", "r²SCAN+rVV10": -1.12, "rev-vdW-DF2": -1.0, "optB88-vdW": -1.4, "HSE06-D3(BJ)": -1.17, "ωB97M-V": -1.24}]}, {"quantity": "the energy of the fastest reaction's top on the layer with one molecule missing, from the reactants, in eV"}]}